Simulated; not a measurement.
{"formula": "NaRaPO4", "space_group": "P3m1", "property": "effective masses", "method": {"name": "r²SCAN without spin–orbit coupling or phonons, as the bare bands' conductivity masses, averaged over each edge's carriers at 300 K", "program": "The DFT code and BoltzTraP2 26.3.1"}, "notes": ["A carrier's mass is the harmonic mean over directions.", "The distance to the next band is the least at one k-point, among the states within 0.1 eV of the edge.", "The remaining notes are on the crystal's structure and ground state.", "Rough estimates, from structures that learned potentials relaxed, put some other structures of this formula higher, and DFT didn't calculate them.", "Nearly all the compounds of Ra from which the hull is built are copies of like elements' compounds, so a missing competing phase is likelier than usual.", "The gap in r²SCAN is typically 20 to 30% too narrow, by our tests."], "caution": "Some of these results are doubtful; see the notes after them.", "structure": {"cell": {"a": 5.685, "c": 7.455}, "sites": [["Na", "1a", 0, 0, 0], ["Na", "1b", "1/3", "2/3", 0.2005], ["Ra", "1a", 0, 0, 0.4802], ["Ra", "1c", "2/3", "1/3", 0.8371], ["P", "1b", "1/3", "2/3", 0.71], ["P", "1c", "2/3", "1/3", 0.2674], ["O", "1b", "1/3", "2/3", 0.5048], ["O", "1c", "2/3", "1/3", 0.4729], ["O", "3d", 0.1857, 0.8143, 0.7839], ["O", "3d", 0.8135, 0.1865, 0.1917]], "relaxed_in": "r²SCAN", "starting_structure": "a guess, made by putting other elements into another crystal's structure, with its cell estimated from like compounds, by learned potentials and a fit to DFT's volumes"}, "values": {"electron_mass_mₑ": 0.45, "electron_masses_by_direction_mₑ": {"in the ab plane": 0.46, "along c": 0.44}, "electron_density_of_states_mass_mₑ": 0.45, "effective_density_of_conduction_states_at_300_K_per_cm3": 7.5e+18, "conduction_bottom_at": "Γ", "distance_to_the_next_conduction_band_eV": 1.89, "hole_mass_mₑ": 3.4, "hole_masses_by_direction_mₑ": {"in the ab plane": 2.4, "along c": 29}, "hole_density_of_states_mass_mₑ": 5.2, "effective_density_of_valence_states_at_300_K_per_cm3": 3e+20, "valence_top_at": "Γ", "distance_to_the_next_valence_band_eV": 0.17}, "ground_state": {"method": "r²SCAN", "program": "dft", "energy_above_hull_meV_per_atom": 1, "magnetic_order": "none"}, "notes_on_the_results": {"on_the_method": {"known_error": "We have no test on bands as narrow as its holes', whose masses depend strongly on the functional, and whose real carriers often hop as small polarons, while in our tests the electrons' masses of 12 semiconductors were 8% off HSE06's."}}, "run_times": {"this_property": ["r²SCAN single point with band energies, 3 runs (14 atoms, 48 k-points): from 13 s (bands at 3 k-points) to 41 s (bands at 70 k-points) on 4 vCPUs (Intel Xeon), summing to 83 s.", "r²SCAN single point with band energies, 3 runs (14 atoms, 48 k-points): from 33 s (bands at 165 k-points) to 51 s (bands at 320 k-points) on 16 vCPUs (Intel Xeon), summing to 2.0 min.", "BoltzTraP2, band interpolation and Boltzmann transport (14 atoms, 6 bands, 252 irreducible k-points): 10 s on 4 vCPUs (AMD EPYC).", "Together these used 38 vCPU-minutes."]}}